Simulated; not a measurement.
{"series": "Wet etching by water, helped by H₃PO₄, with 3 further water molecules: Si(CH₃)₂R–OSiH₃", "what_changes": "the group R on the centre", "about": "These values are gathered from the members' own records, and the series may have further members that aren't given here. A pair of members is compared in the methods that have both. The methods disagree on it if two put it in opposite orders, each by more than any stated margin, and it's otherwise too close to tell if one is within that margin. Signs are counted likewise. A percentage is null where the mean size is within the margin. Agreement between methods doesn't show that they're right.", "quantities": [{"quantity": "the free-energy barrier at 25 °C, in kJ/mol, as the largest rise from the separate reactants, their complex or an intermediate", "methods_and_checks": ["Each cluster is a free molecule, whose name gives the bond that breaks after a dash, or as atoms 1 and 2 of its SMILES, and one step's rate isn't a film's etch rate. The functionals' values are def2-TZVPD single points by PySCF 2.15.1, in SMD water unless another continuum is named, on B3LYP-D4's structures, which a learned potential proposed, and with B3LYP-D4's vibrations. Any CCSD(T) is Psi4 1.11's DLPNO, with MP2's correction to the basis limit and ωB97M-V's solvation. The separate reactants are the cluster alone, and the etchant with its waters, each at 1 mol/L but for water, which is pure. Every method's barrier is along the path whose top is the lowest found by ωB97M-V, though it may start from a minimum beside that path, and every method's highest free energy is on that same path, which needn't be the lowest by the other methods. These calculations missed their check against measurements. ωB97M-V's barriers are 13 kJ/mol (17%) off on average for molecules in water, and order 49 of 53 clearly different pairs rightly, but its differences are about as far off as the measured ones are large. Against films' etch rates it's 27 kJ/mol (30%) off for Si, Ge and their compounds, and 44 (54%) too low for metals' oxides. It orders only 24 of 35 clear pairs of films rightly, and wrongly makes nitride faster than silica in dilute HF, and Ge slower than Si in H₂O₂.", "Water's own path also runs in such a bath, so a barrier above water's doesn't mean that this etchant slows the step."], "members": [{"member": "SiH(CH₃)₂–OSiH₃", "note": "Associative.", "ωB97M-V": 94.3, "PBE0-D3(BJ)": 93.8, "r²SCAN-D4": 92.5, "LC-ωPBE-D3(BJ)": 91.5, "ωB97M-V in C-PCM": 106.5}, {"member": "Si(CH₃)₃–OSiH₃", "note": "Direct.", "ωB97M-V": 99.6, "PBE0-D3(BJ)": 102.2, "r²SCAN-D4": 101.8, "LC-ωPBE-D3(BJ)": 100.4, "ωB97M-V in C-PCM": 110.5}, {"member": "Si(C₂H₅)(CH₃)₂–OSiH₃", "note": "Direct.", "ωB97M-V": 99.0, "PBE0-D3(BJ)": 102.2, "r²SCAN-D4": 101.7, "LC-ωPBE-D3(BJ)": 100.1, "ωB97M-V in C-PCM": 110.7}, {"member": "Si(C(CH₃)₃)(CH₃)₂–OSiH₃", "note": "Direct.", "ωB97M-V": 119.2, "PBE0-D3(BJ)": 126.7, "r²SCAN-D4": 124.0, "LC-ωPBE-D3(BJ)": 124.6, "ωB97M-V in C-PCM": 131.2}, {"member": "Si(CH=CH₂)(CH₃)₂–OSiH₃", "note": "Associative.", "ωB97M-V": 102.3, "PBE0-D3(BJ)": 103.9, "r²SCAN-D4": 105.6, "LC-ωPBE-D3(BJ)": 101.0, "ωB97M-V in C-PCM": 117.4}, {"member": "Si(CH₂CH₂CF₃)(CH₃)₂–OSiH₃", "note": "Direct.", "ωB97M-V": 102.1, "PBE0-D3(BJ)": 105.8, "r²SCAN-D4": 104.8, "LC-ωPBE-D3(BJ)": 104.2, "ωB97M-V in C-PCM": 114.8}, {"member": "Si(CH₂Cl)(CH₃)₂–OSiH₃", "note": "Direct.", "ωB97M-V": 103.6, "PBE0-D3(BJ)": 104.9, "r²SCAN-D4": 102.7, "LC-ωPBE-D3(BJ)": 102.8, "ωB97M-V in C-PCM": 118.5}], "agreement": {"margin": 4.0, "all methods": {"on_each_member's_sign": {"agree": 7, "disagree": 0}, "on_each_pair's_order": {"agree": 10, "disagree": 0, "too_close_to_tell": 11}}, "PBE0-D3(BJ) against ωB97M-V": {"on_each_member's_sign": {"agree": 7, "disagree": 0}, "on_each_pair's_order": {"agree": 11, "disagree": 0, "too_close_to_tell": 10}, "mean_difference": 2.77, "mean_absolute_difference_as_percent_of_the_mean_size": 2.8, "mean_absolute_difference_in_changes_between_members_as_percent_of_their_mean_size": 35.1}, "r²SCAN-D4 against ωB97M-V": {"on_each_member's_sign": {"agree": 7, "disagree": 0}, "on_each_pair's_order": {"agree": 11, "disagree": 0, "too_close_to_tell": 10}, "mean_difference": 1.86, "mean_absolute_difference_as_percent_of_the_mean_size": 2.6, "mean_absolute_difference_in_changes_between_members_as_percent_of_their_mean_size": 33.1}, "LC-ωPBE-D3(BJ) against ωB97M-V": {"on_each_member's_sign": {"agree": 7, "disagree": 0}, "on_each_pair's_order": {"agree": 11, "disagree": 0, "too_close_to_tell": 10}, "mean_difference": 0.643, "mean_absolute_difference_as_percent_of_the_mean_size": 2.0, "mean_absolute_difference_in_changes_between_members_as_percent_of_their_mean_size": 38.5}, "ωB97M-V in C-PCM against ωB97M-V": {"on_each_member's_sign": {"agree": 7, "disagree": 0}, "on_each_pair's_order": {"agree": 11, "disagree": 0, "too_close_to_tell": 10}, "mean_difference": 12.8, "mean_absolute_difference_as_percent_of_the_mean_size": 12.4, "mean_absolute_difference_in_changes_between_members_as_percent_of_their_mean_size": 22.7}}}, {"quantity": "the path's highest free energy above the separate reactants at 25 °C, in kJ/mol", "methods_and_checks": ["Each cluster is a free molecule, whose name gives the bond that breaks after a dash, or as atoms 1 and 2 of its SMILES, and one step's rate isn't a film's etch rate. The functionals' values are def2-TZVPD single points by PySCF 2.15.1, in SMD water unless another continuum is named, on B3LYP-D4's structures, which a learned potential proposed, and with B3LYP-D4's vibrations. Any CCSD(T) is Psi4 1.11's DLPNO, with MP2's correction to the basis limit and ωB97M-V's solvation. The separate reactants are the cluster alone, and the etchant with its waters, each at 1 mol/L but for water, which is pure. Every method's barrier is along the path whose top is the lowest found by ωB97M-V, though it may start from a minimum beside that path, and every method's highest free energy is on that same path, which needn't be the lowest by the other methods. These calculations missed their check against measurements. ωB97M-V's barriers are 13 kJ/mol (17%) off on average for molecules in water, and order 49 of 53 clearly different pairs rightly, but its differences are about as far off as the measured ones are large. Against films' etch rates it's 27 kJ/mol (30%) off for Si, Ge and their compounds, and 44 (54%) too low for metals' oxides. It orders only 24 of 35 clear pairs of films rightly, and wrongly makes nitride faster than silica in dilute HF, and Ge slower than Si in H₂O₂.", "Water's own path also runs in such a bath, so a barrier above water's doesn't mean that this etchant slows the step."], "members": [{"member": "SiH(CH₃)₂–OSiH₃", "ωB97M-V": 94.3, "PBE0-D3(BJ)": 93.8, "r²SCAN-D4": 92.5, "LC-ωPBE-D3(BJ)": 91.5, "ωB97M-V in C-PCM": 106.5}, {"member": "Si(CH₃)₃–OSiH₃", "ωB97M-V": 99.6, "PBE0-D3(BJ)": 102.2, "r²SCAN-D4": 101.8, "LC-ωPBE-D3(BJ)": 100.4, "ωB97M-V in C-PCM": 110.5}, {"member": "Si(C₂H₅)(CH₃)₂–OSiH₃", "ωB97M-V": 99.0, "PBE0-D3(BJ)": 102.2, "r²SCAN-D4": 101.7, "LC-ωPBE-D3(BJ)": 100.1, "ωB97M-V in C-PCM": 110.7}, {"member": "Si(C(CH₃)₃)(CH₃)₂–OSiH₃", "ωB97M-V": 119.2, "PBE0-D3(BJ)": 126.7, "r²SCAN-D4": 124.0, "LC-ωPBE-D3(BJ)": 124.6, "ωB97M-V in C-PCM": 131.2}, {"member": "Si(CH=CH₂)(CH₃)₂–OSiH₃", "ωB97M-V": 102.3, "PBE0-D3(BJ)": 103.9, "r²SCAN-D4": 105.6, "LC-ωPBE-D3(BJ)": 101.0, "ωB97M-V in C-PCM": 117.4}, {"member": "Si(CH₂CH₂CF₃)(CH₃)₂–OSiH₃", "ωB97M-V": 102.1, "PBE0-D3(BJ)": 105.8, "r²SCAN-D4": 104.8, "LC-ωPBE-D3(BJ)": 104.2, "ωB97M-V in C-PCM": 114.8}, {"member": "Si(CH₂Cl)(CH₃)₂–OSiH₃", "ωB97M-V": 103.6, "PBE0-D3(BJ)": 104.9, "r²SCAN-D4": 102.7, "LC-ωPBE-D3(BJ)": 102.8, "ωB97M-V in C-PCM": 118.5}], "agreement": {"margin": 4.0, "all methods": {"on_each_member's_sign": {"agree": 7, "disagree": 0}, "on_each_pair's_order": {"agree": 10, "disagree": 0, "too_close_to_tell": 11}}, "PBE0-D3(BJ) against ωB97M-V": {"on_each_member's_sign": {"agree": 7, "disagree": 0}, "on_each_pair's_order": {"agree": 11, "disagree": 0, "too_close_to_tell": 10}, "mean_difference": 2.77, "mean_absolute_difference_as_percent_of_the_mean_size": 2.8, "mean_absolute_difference_in_changes_between_members_as_percent_of_their_mean_size": 35.1}, "r²SCAN-D4 against ωB97M-V": {"on_each_member's_sign": {"agree": 7, "disagree": 0}, "on_each_pair's_order": {"agree": 11, "disagree": 0, "too_close_to_tell": 10}, "mean_difference": 1.86, "mean_absolute_difference_as_percent_of_the_mean_size": 2.6, "mean_absolute_difference_in_changes_between_members_as_percent_of_their_mean_size": 33.1}, "LC-ωPBE-D3(BJ) against ωB97M-V": {"on_each_member's_sign": {"agree": 7, "disagree": 0}, "on_each_pair's_order": {"agree": 11, "disagree": 0, "too_close_to_tell": 10}, "mean_difference": 0.643, "mean_absolute_difference_as_percent_of_the_mean_size": 2.0, "mean_absolute_difference_in_changes_between_members_as_percent_of_their_mean_size": 38.5}, "ωB97M-V in C-PCM against ωB97M-V": {"on_each_member's_sign": {"agree": 7, "disagree": 0}, "on_each_pair's_order": {"agree": 11, "disagree": 0, "too_close_to_tell": 10}, "mean_difference": 12.8, "mean_absolute_difference_as_percent_of_the_mean_size": 12.4, "mean_absolute_difference_in_changes_between_members_as_percent_of_their_mean_size": 22.7}}}]}